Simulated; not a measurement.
{"material": "amorphous As₂₉Ge₁₈Ga₉S₃₅.₂Te₈.₈", "family": "chalcogenide glasses", "design": {"Ge": 18, "As": 29, "Sb": 0, "Si": 0, "Ga": 9, "chalcogens": {"S": 80, "Te": 20}}, "nominal_atomic_percent": {"As": 29, "Ge": 18, "Ga": 9, "S": 35.2, "Te": 8.8}, "method": "One small cell of this glass, which a learned potential quenched from the melt. r²SCAN-D3 in the DFT code relaxed the atoms without spin, in a cell whose volume the potential had set, and HSE06 was run on the result. A gap lies between a cell's highest filled and lowest empty levels at Γ. The gap without tail states leaves about four orbitals per hundred atoms out of each band. The formation energy is from the elements' crystals, with no correction. The quench is many orders of magnitude faster than any real melt's, and the glass has no hydrogen or pores, so a deposited film may be denser or lighter. This composition may crystallise or unmix when it is really melted. In tests r²SCAN-D3 lowered the potential's resting cells by 20 to 75 meV/atom, so the potential's structures are approximate.", "check_against_measurements": "None of these values has been checked against measurements.", "atoms_in_the_cell": {"As": 23, "Ga": 7, "Ge": 15, "S": 28, "Te": 7}, "shows_crystalline_order": false, "formation_energy_ev_per_atom": -0.174, "r2scan_gap_ev": 0.724, "r2scan_gap_without_tail_states_ev": 1.52, "hse06_gap_ev": 1.105, "hse06_gap_without_tail_states_ev": 1.955, "relaxation": {"converged": true, "steps": 19, "energy_change_ev": -1.703, "largest_force_left_ev_per_angstrom": 0.041}, "structure_from_the_learned_potential": {"cubic_cell_side_angstrom": 12.854, "positions_angstrom": {"As": [[2.787, 1.056, 6.591], [5.074, 11.792, 4.439], [1.781, 5.944, 4.23], [0.56, 0.03, 9.177], [3.687, 7.539, 3.802], [11.915, 8.3, 7.09], [8.488, 12.187, 9.764], [2.338, 3.472, 7.033], [9.913, 9.797, 2.599], [10.447, 0.802, 8.709], [5.185, 4.951, 5.528], [12.123, 5.951, 9.901], [0.365, 0.586, 6.764], [7.003, 3.358, 5.976], [12.762, 3.063, 6.761], [3.308, 6.199, 10.903], [10.208, 2.671, 10.245], [9.292, 5.553, 8.352], [7.466, 7.053, 9.135], [0.575, 6.49, 7.925], [3.037, 3.864, 4.688], [5.731, 6.17, 3.404], [7.9, 8.682, 7.376]], "Ga": [[1.707, 11.114, 3.471], [0.191, 0.398, 1.316], [8.711, 12.72, 5.937], [0.352, 10.473, 8.895], [11.291, 6.208, 0.825], [7.369, 2.493, 3.692], [8.855, 11.972, 2.071]], "Ge": [[8.384, 3.877, 0.345], [5.432, 6.17, 7.888], [2.277, 7.695, 9.233], [1.112, 5.053, 11.274], [1.863, 5.928, 1.744], [2.884, 8.455, 1.528], [6.022, 10.094, 8.074], [5.271, 4.363, 1.775], [12.193, 3.587, 9.136], [10.83, 4.315, 3.753], [9.747, 0.422, 0.219], [12.116, 9.594, 1.505], [9.402, 10.377, 8.286], [2.51, 11.849, 12.55], [6.684, 9.565, 1.642]], "S": [[3.324, 10.89, 1.827], [0.228, 4.699, 0.575], [9.664, 1.71, 6.847], [3.138, 11.07, 5.31], [3.201, 4.268, 1.052], [8.406, 3.731, 9.34], [0.342, 0.03, 3.527], [6.419, 4.837, 12.758], [2.173, 1.107, 0.466], [10.146, 11.048, 6.283], [6.732, 11.72, 1.208], [9.821, 5.245, 12.217], [12.179, 8.094, 12.764], [4.354, 4.846, 9.42], [8.642, 4.086, 2.575], [0.685, 9.782, 6.771], [1.147, 2.997, 10.377], [11.058, 6.474, 3.05], [8.687, 8.665, 1.095], [8.852, 0.701, 3.767], [10.026, 11.772, 11.359], [0.004, 11.251, 0.135], [8.05, 1.799, 12.413], [0.533, 9.137, 3.297], [11.186, 9.265, 9.211], [1.674, 9.441, 10.408], [11.41, 1.828, 0.635], [5.488, 2.275, 2.496]], "Te": [[6.221, 12.52, 6.8], [4.009, 8.402, 7.374], [5.146, 8.16, 0.141], [3.184, 0.022, 8.971], [6.379, 9.484, 4.255], [6.245, 10.574, 10.595], [8.821, 5.264, 5.73]]}}, "structure_relaxed_by_dft": {"cubic_cell_side_angstrom": 12.854, "positions_angstrom": {"As": [[2.661, 1.099, 6.482], [5.146, 11.708, 4.375], [1.873, 6.04, 4.225], [0.49, 0.226, 9.223], [3.819, 7.533, 3.946], [11.882, 8.468, 7.072], [8.612, 12.332, 9.762], [2.295, 3.5, 7.09], [10.075, 9.905, 2.884], [10.432, 0.728, 8.59], [5.302, 5.122, 5.525], [12.048, 6.031, 9.78], [0.174, 0.69, 6.793], [6.937, 3.319, 6.084], [12.732, 3.199, 6.703], [3.34, 6.393, 10.834], [10.387, 2.576, 10.198], [9.204, 5.526, 8.443], [7.305, 6.956, 9.188], [0.527, 6.632, 7.828], [3.166, 4.02, 4.838], [5.775, 6.403, 2.893], [7.811, 8.63, 7.47]], "Ga": [[1.807, 11.086, 3.333], [0.323, 0.467, 1.38], [8.642, 12.723, 5.917], [0.377, 10.704, 8.871], [11.206, 6.27, 0.927], [7.257, 2.482, 3.736], [8.957, 11.916, 1.964]], "Ge": [[8.376, 3.863, 0.359], [5.31, 6.161, 7.876], [2.22, 7.819, 9.178], [1.119, 5.227, 11.111], [2.006, 5.893, 1.722], [2.886, 8.342, 1.801], [5.94, 9.959, 8.376], [5.233, 4.284, 1.714], [12.27, 3.668, 9.091], [10.681, 4.031, 3.772], [9.923, 0.499, 0.272], [12.075, 9.712, 1.412], [9.323, 10.398, 8.305], [2.468, 11.861, 12.406], [6.888, 9.486, 1.751]], "S": [[3.287, 10.647, 1.565], [0.325, 4.995, 0.435], [9.459, 1.745, 6.846], [3.188, 10.955, 5.148], [3.194, 4.224, 0.873], [8.515, 3.689, 9.473], [0.212, 12.623, 3.506], [6.318, 4.431, 12.608], [2.398, 0.976, 0.681], [10.03, 11.022, 6.277], [6.883, 11.547, 1.027], [9.753, 5.336, 12.31], [11.893, 8.148, 12.731], [4.222, 4.886, 9.414], [8.493, 4.129, 2.615], [0.637, 9.974, 6.715], [1.191, 3.121, 10.403], [11.285, 6.156, 3.158], [8.874, 8.496, 1.572], [8.533, 0.549, 3.758], [10.154, 11.855, 11.33], [12.847, 11.371, 0.077], [8.173, 1.771, 12.498], [0.769, 9.012, 2.999], [11.169, 9.326, 9.131], [1.573, 9.491, 10.4], [11.582, 1.916, 0.668], [5.391, 2.235, 2.558]], "Te": [[6.077, 12.31, 6.839], [3.956, 8.421, 7.294], [5.449, 7.768, 0.463], [3.142, 0.034, 8.809], [6.651, 9.553, 4.331], [5.93, 10.482, 10.807], [8.744, 5.196, 5.78]]}}, "run_times": ["a learned potential's quench at 0.5 K/ps in LAMMPS, 4 melts to a run, 4 runs (400 to 401 atoms): 7,686 to 8,799 s each on 4 vCPUs (AMD EPYC).", "a learned potential's quench of 6 small cells in LAMMPS (79 atoms): 335 s on 4 vCPUs (AMD EPYC).", "r²SCAN-D3 relaxation, 6 runs (79 to 80 atoms): 101 to 228 s each on 16 vCPUs (AMD EPYC).", "r²SCAN-D3 single point, 6 runs (79 to 80 atoms): 9 to 15 s each on 16 vCPUs (AMD EPYC).", "HSE06 single point, 6 runs (79 to 80 atoms): 21 to 36 s each on 16 vCPUs (AMD EPYC)."]}